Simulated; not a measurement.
{"reaction": "SiCl(CH3)3 + SiH3N(CH3)2 → SiCl(CH3)2(N(CH3)2) + SiH3CH3", "what": "Exchange of ligands in the gas: CH3 on Si changes places with N(CH3)2 on the Si of SiH3N(CH3)2.", "about": "One reaction of two uncharged molecules in the gas. The first is a precursor for atomic layer or chemical vapour deposition, a fragment of one or the product of its earlier exchanges, and the other a co-reactant, etchant, by-product or radical that it may meet. Such reactions run where doses overlap, and are only analogues of those on a surface. The reaction was listed by rule, so the same pair may react faster in another way, and its molecules may never have been made. Each is taken as a monomer, though some, such as BH3 and many of Al's, dimerise. Formulas show which atoms are joined, and no multiple bonds.", "method": {"program": "PySCF 2.15.1, in Gaussian basis sets with density fitting. Elements beyond Kr have scalar-relativistic core potentials, and lighter ones no relativity.", "search": "The learned potential OrbMol-v2 searched each molecule's shapes, conformers and spins. It sought the path from random guesses with the bonds half made, and by drawing the free molecules together, and followed each saddle down on both sides. Isomers of one complex are taken to interconvert freely.", "structures": "The lowest few forms of each molecule and the lowest path's saddles were relaxed in ωB97X-D3(BJ), in def2-TZVP with def2-SVP on C and H. So were that path's intermediates, and the reactants' complex and the deepest one where the potential binds them by over 34 kJ/mol, in one whole spin. That functional also gave the harmonic vibrations (by finite differences), the dipoles, the Mayer bond orders and the Hirshfeld charges, whose free atoms are spherical, spin-restricted Hartree–Fock ones.", "energies": "Single points on those structures in def2-TZVPD, with no counterpoise correction. ωB97M-V is the main method, and each molecule has the spin that is lowest in it. Open shells are unrestricted, and so is a singlet saddle, pair's complex or molecule with a partly filled d shell, where ωB97X-D3(BJ) finds that lower. Those states were tested for stability only in that functional, from which the others start. The d⁰ molecules of Cr, Ru and Os were tested too, unless a doubt says otherwise, but are taken as open shells only where all four functionals prefer that by 8 kJ/mol or more, since exact exchange favours it. Other singlet molecules are restricted and untested. r²SCAN has no exact exchange, and usually puts barriers too low. Spin–orbit coupling is left out, but for the levels of free O, OH and halogen atoms, which are from separate first-order PBE0 runs in our DFT code.", "CCSD(T)": "On restricted Hartree–Fock orbitals with a frozen core, in def2-TZVPP, plus MP2's change on going to def2-QZVPP. It isn't extrapolated to a complete basis. Transition metals' outer s and p shells, and the d shells of Ga to Br and In to I, are correlated in these valence bases with no counterpoise correction, which overbinds their saddles and complexes (by up to 26 kJ/mol, or 39%, in a few tests in MP2).", "thermal_terms": "Ideal gases at 1 bar, of rigid rotors with unscaled harmonic vibrations, each in one conformer. The entropy of modes under about 100 cm⁻¹ is damped by Grimme's formula. All the methods share these terms.", "rates": "Transition-state theory from the free reactants over each saddle, with Eckart's tunnelling. That is in series with their meeting, as hard spheres 5 Å across, and with the products' parting, by detailed balance with such a meeting (or for a single product, with its falling apart at kT/h). They're forward rates, in the limit of high pressure, with any complex in a steady state. An error of 10 kJ/mol changes one eightfold at 300 °C. The shared entropies' error can be tenfold too, and isn't in the spread."}, "known_errors": ["Against measurements on small molecules, ωB97M-V missed three of our five marks. Its reaction enthalpies are off by 7 kJ/mol on average (8%) in 27 cases with no transition metal, which passed, and by 20 (24%) in 14 with one, which missed. Its 16 rates of abstraction are off threefold on average, which passed. Its 12 other rates are off twentyfold, and their changes between like cases by 106%, which missed. The worst are its only two of transition metals: Ti(NMe2)4 with NH3 is ten million times too slow, for no known reason, and Fe(CO)4 with H2, which changes spin, 20,000 times too fast. Its 20 activation energies are off by 7 kJ/mol (42%), which missed. In that order CCSD(T), which lacks that Ti case, is off by 6%, 16%, elevenfold, eightfold and 21%. Four more cases have no calculated rate. Nearly all the rates are of silanes and germanes, and none is of Mo, W, Ru, Rh or Ir, nor of an exchange between centres, a silylation, an addition to an oxo or a transfer of O.", "In 47 random cases with a rate, most of them small, a separate search from other random starts gave one over ten times higher in 1 (2%), by 300,000 times, and over ten times lower in 2.", "DFT refines only the potential's lowest saddle for a stage, unless that fails. "], "molecules": {"SiCl(CH3)3": {"spin": "singlet", "reacting_bonds": ["Si–C 1.86 Å, order 1.15"], "charges_e": ["Si +0.39"], "dipole_D": 2.32, "symmetry_number": 3}, "SiH3N(CH3)2": {"spin": "singlet", "reacting_bonds": ["Si–N 1.72 Å, order 1.11"], "charges_e": ["Si +0.34"], "dipole_D": 1.06, "symmetry_number": 1}, "SiCl(CH3)2(N(CH3)2)": {"spin": "singlet", "reacting_bonds": ["Si–N 1.71 Å, order 1.16"], "charges_e": ["Si +0.40"], "dipole_D": 2.15, "symmetry_number": 1}, "SiH3CH3": {"spin": "singlet", "reacting_bonds": ["Si–C 1.87 Å, order 1.10"], "charges_e": ["Si +0.31"], "dipole_D": 0.83, "symmetry_number": 3}}, "reaction_enthalpy_at_298_K_kJ_mol": {"ωB97M-V": -16.0, "PW6B95-D3(BJ)": -15.4, "PBE0-D3(BJ)": -15.1, "r²SCAN-D4": -15.8, "CCSD(T)": -16.3, "range": "1.2 kJ/mol, 8% of their mean size", "signs": "agree"}, "of_which_zero_point_kJ_mol": 0.5, "reaction_entropy_at_298_K_J_mol_K": -10.9, "ωB97M-V_reaction_free_energy_at_1_bar_kJ_mol": {"100 °C": -11.6, "200 °C": -9.9, "300 °C": -8.2, "400 °C": -6.4}, "paths": [{"whole_spin": "singlet", "tries": 128, "path": "The lowest found. A lower one may exist.", "stages": [{"imaginary_mode_cm-1": "273i", "enthalpy_over_the_free_reactants_at_298_K_kJ_mol": {"ωB97M-V": 167.6, "PW6B95-D3(BJ)": 166.3, "PBE0-D3(BJ)": 166.8, "r²SCAN-D4": 172.9, "range": "6.6 kJ/mol, 4% of their mean size", "signs": "agree"}, "of_which_zero_point_kJ_mol": 13.8, "entropy_at_298_K_J_mol_K": -212.7, "parting": ["Si–C 2.35 Å, order 0.44", "Si–N 1.89 Å, order 0.69"], "forming": ["Si–N 1.84 Å, order 0.76", "Si–C 2.21 Å, order 0.60"], "other_bonds_between_the_two": ["Si–Si 2.89 Å, order 0.14"], "charge_on_the_first_reactants_atoms_e": -0.12, "structure_Å": "C 0.00 0.00 0.00; H -0.73 0.75 0.33; H -0.41 -0.57 -0.84; H 0.89 0.53 -0.39; Si 0.62 -1.19 1.31; C 2.17 -1.03 2.33; H 2.02 -0.62 3.33; H 2.67 -2.01 2.41; H 2.86 -0.37 1.78; C -0.44 0.27 2.83; H -1.38 0.70 2.45; H 0.38 0.86 2.38; H -0.37 0.54 3.89; Cl 1.52 -2.50 -0.20; C -0.04 -3.82 2.10; H 0.13 -4.27 1.12; H 0.92 -3.79 2.65; H -0.76 -4.41 2.68; N -0.56 -2.44 1.95; C -1.79 -2.47 1.12; H -2.53 -3.13 1.59; H -2.21 -1.45 1.05; H -1.55 -2.83 0.11; Si -1.04 -1.70 3.62; H 0.13 -1.70 4.54; H -1.65 -3.05 4.00; H -2.25 -0.90 3.93"}]}], "rates": {"°C": [100, 200, 300, 400], "log10_rate_constant_cm3_per_molecule_and_s": {"ωB97M-V": [-41.0, -35.9, -32.5, -30.1], "PW6B95-D3(BJ)": [-40.8, -35.7, -32.4, -30.0], "PBE0-D3(BJ)": [-40.9, -35.8, -32.5, -30.1], "r²SCAN-D4": [-41.7, -36.5, -33.0, -30.6], "range": [0.9, 0.8, 0.6, 0.6]}, "ωB97M-V_log10_chance_per_collision": [-31.5, -26.5, -23.1, -20.8], "ωB97M-V_limited_at_300_°C_by": "a saddle", "ωB97M-V_tunnelling_factor_at_the_highest_saddle": [1.0, 1.0, 1.0, 1.0]}, "run_times": ["search over shapes, conformers and spins, with the learned potential OrbMol-v2, 4 runs (8 to 19 atoms): 14 to 60 s each on 4 vCPUs (AMD EPYC, Intel Xeon).", "ωB97X-D3(BJ) relaxations and vibrations, and single points in four functionals, in PySCF, 2 runs (14 to 19 atoms): 279 to 908 s each on 8 vCPUs (AMD EPYC, Intel Xeon).", "ωB97X-D3(BJ) relaxations and vibrations, and single points in four functionals, in PySCF, 2 runs (8 to 13 atoms): 72 to 245 s each on 4 vCPUs (AMD EPYC).", "search for a reaction's path, with the learned potential OrbMol-v2, 2 runs (27 atoms): 695 to 986 s each on 16 vCPUs (AMD EPYC, Intel Xeon).", "ωB97X-D3(BJ) saddle search and vibrations, and single points in four functionals, in PySCF (27 atoms): 1,932 s on 16 vCPUs (Intel Xeon).", "CCSD(T) in a triple-zeta basis, and MP2 in that and a quadruple-zeta one, in PySCF, 2 runs (14 to 19 atoms): 504 to 3,277 s each on 16 vCPUs (AMD EPYC).", "CCSD(T) in a triple-zeta basis, and MP2 in that and a quadruple-zeta one, in PySCF (13 atoms): 349 s on 8 vCPUs (AMD EPYC).", "CCSD(T) in a triple-zeta basis, and MP2 in that and a quadruple-zeta one, in PySCF (8 atoms): 39 s on 4 vCPUs (AMD EPYC)."]}